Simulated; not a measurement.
{"series": "Adsorption of the compounds MF3 on fluorinated β-Ga₂O₃(010), with 2.9 terminal F and 8.7 bridging F per nm²", "what_changes": "the central atom M", "about": "These values are gathered from the members' own records, and the series may have further members that aren't given here. A pair of members is compared in the methods that have both. The methods disagree on it if two put it in opposite orders, each by more than any stated margin, and it's otherwise too close to tell if one is within that margin. Signs are counted likewise. A percentage is null where the mean size is within the margin. Agreement between methods doesn't show that they're right.", "quantities": [{"quantity": "adsorption energy, in eV", "methods_and_checks": ["Plane-wave PAW DFT, with one adsorbate in a periodic slab's cell. A learned potential proposed the poses, r²SCAN+rVV10 relaxed the best, and the other functionals took its lowest structure, which they relaxed again on metals and left as it was elsewhere, so another form may be lower in them. Each value is for the lowest structure found in which the adsorbate stays whole, counted from the clean slab and the free adsorbate, and is negative for binding. A member that reacted in every start, or in effect in its lowest structure, is missing. Reactions weren't searched for and no barrier was calculated, so a member with no remark on a lower product may be only metastable too. Members can also differ in their cell, as each one's coverage shows, and unlike surfaces in their slab's thickness and in how fully they're ended."], "members": [{"member": "BF3", "note": "0.7 per nm²; B bonded to the surface's F at 1.54 Å; counted from a metastable form of the clean slab; its class is unchecked against measurements", "r²SCAN+rVV10": -1.24, "rev-vdW-DF2": -0.86, "RPBE-D3": -0.53, "HSE06-D3": -1.0, "ωB97M-V": -1.16}, {"member": "NF3", "note": "0.7 per nm²; N partly bonded to the surface's Ga at 2.33 Å; counted from a metastable form of the clean slab; its class is unchecked against measurements", "r²SCAN+rVV10": -0.55, "rev-vdW-DF2": -0.31, "RPBE-D3": -0.1, "HSE06-D3": -0.37, "ωB97M-V": -0.49}, {"member": "ClF3", "note": "0.7 per nm²; F bonded to the surface's Ga at 1.88 Å; counted from a metastable form of the clean slab; its class is unchecked against measurements", "r²SCAN+rVV10": -1.45, "rev-vdW-DF2": -1.18, "RPBE-D3": -0.88, "HSE06-D3": -1.18, "ωB97M-V": -1.29}], "agreement": {"margin": 0.05, "all methods": {"on_each_member's_sign": {"agree": 3, "disagree": 0}, "on_each_pair's_order": {"agree": 3, "disagree": 0}}, "rev-vdW-DF2 against r²SCAN+rVV10": {"on_each_member's_sign": {"agree": 3, "disagree": 0}, "on_each_pair's_order": {"agree": 3, "disagree": 0}, "mean_difference": 0.297, "mean_absolute_difference_as_percent_of_the_mean_size": 27.5, "mean_absolute_difference_in_changes_between_members_as_percent_of_their_mean_size": 15.6}, "RPBE-D3 against r²SCAN+rVV10": {"on_each_member's_sign": {"agree": 3, "disagree": 0}, "on_each_pair's_order": {"agree": 3, "disagree": 0}, "mean_difference": 0.577, "mean_absolute_difference_as_percent_of_the_mean_size": 53.4, "mean_absolute_difference_in_changes_between_members_as_percent_of_their_mean_size": 28.9}, "HSE06-D3 against r²SCAN+rVV10": {"on_each_member's_sign": {"agree": 3, "disagree": 0}, "on_each_pair's_order": {"agree": 3, "disagree": 0}, "mean_difference": 0.23, "mean_absolute_difference_as_percent_of_the_mean_size": 21.3, "mean_absolute_difference_in_changes_between_members_as_percent_of_their_mean_size": 10.0}, "ωB97M-V against r²SCAN+rVV10": {"on_each_member's_sign": {"agree": 3, "disagree": 0}, "on_each_pair's_order": {"agree": 3, "disagree": 0}, "mean_difference": 0.1, "mean_absolute_difference_as_percent_of_the_mean_size": 9.3, "mean_absolute_difference_in_changes_between_members_as_percent_of_their_mean_size": 11.1}}}]}